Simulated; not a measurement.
{"reaction": "SiCl(CH3)3 + Si(O)(OSiH3)2 → Si(CH3)3(OSiCl(OSiH3)2)", "site": "Si(O)(OSiH3)2 stands for a silanone, which is an Si=O. The surface is silica.", "what": "Addition across Si=O. It breaks Si–Cl, and makes Si–O and Si–Cl.", "about": "In area-selective deposition, unwanted growth often starts at a few sites or flaws of the surface that should stay bare. This is one first reaction at such a site, of a precursor, a fragment of one, an inhibitor, a co-reactant or a by-product. The second reactant is a small molecule that stands for one site of a surface, and its other groups only cap the bonds that would go on into the solid. It's free in the gas, so it lacks the solid's stiffness, crowding and neighbouring sites, and a cap that bends round and binds can set a value or a trend. Each molecule is taken as a monomer, though some dimerise, as many of Al's do. The entropies and rates are those of two free molecules, so they don't give a chance of sticking to a surface. The reaction was listed by rule, so the same pair may react faster in another way, and its molecules may never have been made. A complex may be held by a cap, and needn't be the lowest. Formulas show which atoms were joined at the start, and no multiple bonds.", "method": {"program": "PySCF 2.15.1, in Gaussian basis sets with density fitting. Elements beyond Kr have scalar-relativistic core potentials, and lighter ones no relativity.", "search": "The learned potential OrbMol-v2 searched each molecule's shapes, conformers and spins. It sought the path from random guesses with the bonds half made, and by drawing the free molecules together, and followed each saddle down on both sides. Isomers of one complex are taken to interconvert freely.", "structures": "The lowest few forms of each molecule and the lowest path's saddles were relaxed in ωB97X-D3(BJ), in def2-TZVP with def2-SVP on C and H. So were that path's intermediates, and the reactants' complex and the deepest one where the potential binds them by over 34 kJ/mol, in one whole spin. That functional also gave the harmonic vibrations (by finite differences), the dipoles, the Mayer bond orders and the Hirshfeld charges, whose free atoms are spherical, spin-restricted Hartree–Fock ones.", "energies": "Single points on those structures in def2-TZVPD, with no counterpoise correction. ωB97M-V is the main method, and each molecule has the spin that is lowest in it. Open shells are unrestricted, and so is a singlet saddle, pair's complex or molecule with a partly filled d shell, where ωB97X-D3(BJ) finds that lower. Those states were tested for stability only in that functional, from which the others start. The d⁰ molecules of Cr, Ru and Os were tested too, unless a doubt says otherwise, but are taken as open shells only where all four functionals prefer that by 8 kJ/mol or more, since exact exchange favours it. Other singlet molecules are restricted and untested. r²SCAN has no exact exchange, and usually puts barriers too low. Spin–orbit coupling is left out, but for the levels of free O, OH and halogen atoms, which are from separate first-order PBE0 runs in our DFT code.", "thermal_terms": "Ideal gases at 1 bar, of rigid rotors with unscaled harmonic vibrations, each in one conformer. The entropy of modes under about 100 cm⁻¹ is damped by Grimme's formula. All the methods share these terms.", "rates": "Transition-state theory from the free reactants over each saddle, with Eckart's tunnelling. That is in series with their meeting, as hard spheres 5 Å across, and with the products' parting, by detailed balance with such a meeting (or for a single product, with its falling apart at kT/h). They're forward rates, in the limit of high pressure, with any complex in a steady state. An error of 10 kJ/mol changes one eightfold at 300 °C. The shared entropies' error can be tenfold too, and isn't in the spread."}, "known_errors": ["Against measurements on small molecules, ωB97M-V missed three of our five marks. Its reaction enthalpies are off by 7 kJ/mol on average (8%) in 27 cases with no transition metal, which passed, and by 20 (24%) in 14 with one, which missed. Its 16 rates of abstraction are off threefold on average, which passed. Its 12 other rates are off twentyfold, and their changes between like cases by 106%, which missed. The worst are its only two of transition metals: Ti(NMe2)4 with NH3 is ten million times too slow, for no known reason, and Fe(CO)4 with H2, which changes spin, 20,000 times too fast. Its 20 activation energies are off by 7 kJ/mol (42%), which missed. In that order CCSD(T), which lacks that Ti case, is off by 6%, 16%, elevenfold, eightfold and 21%. Four more cases have no calculated rate. Nearly all the rates are of silanes and germanes, and none is of Mo, W, Ru, Rh or Ir, nor of an exchange between centres, a silylation, an addition to an oxo or a transfer of O.", "In 47 random cases with a rate, most of them small, a separate search from other random starts gave one over ten times higher in 1 (2%), by 300,000 times, and over ten times lower in 2.", "DFT refines only the potential's lowest saddle for a stage, unless that fails. ", "No site's model was checked against a measurement on a surface. So a small difference between two sites may be chance."], "molecules": {"SiCl(CH3)3": {"spin": "singlet", "reacting_bonds": ["Si–Cl 2.08 Å, order 1.09"], "charges_e": ["Si +0.39"], "dipole_D": 2.32, "symmetry_number": 3}, "Si(O)(OSiH3)2": {"spin": "singlet", "dipole_D": 2.97, "symmetry_number": 2}, "Si(CH3)3(OSiCl(OSiH3)2)": {"spin": "singlet", "reacting_bonds": ["Si–O 1.67 Å, order 1.01", "Si–Cl 2.06 Å, order 1.12"], "charges_e": ["Si +0.46", "Si +0.56"], "dipole_D": 1.7, "symmetry_number": 1}}, "the_parted_bond_in_the_product": "Si–Cl 3.80 Å, order 0.00", "reaction_enthalpy_at_298_K_kJ_mol": {"ωB97M-V": -305.7, "PW6B95-D3(BJ)": -303.6, "PBE0-D3(BJ)": -306.0, "r²SCAN-D4": -302.8, "range": "3.2 kJ/mol, 1% of their mean size", "signs": "agree"}, "of_which_zero_point_kJ_mol": 6.3, "reaction_entropy_at_298_K_J_mol_K": -169.4, "ωB97M-V_reaction_free_energy_at_1_bar_kJ_mol": {"100 °C": -241.5, "200 °C": -223.2, "300 °C": -204.8, "400 °C": -186.5}, "paths": [{"whole_spin": "singlet", "tries": 88, "path": "The lowest found. A lower one may exist.", "stages": [{"no_barrier": "On the potential the free reactants can fall together into the product with no barrier. ωB97X-D3(BJ) single points at 24 places on that approach, from +3 to -321 kJ/mol over those molecules in their lowest spins, show none over 4 kJ/mol, though one between two of them wouldn't show, and that functional and basis tend to bind more than ωB97M-V does."}], "lowest_complexes_found": [{"what": "the reactants' complex", "enthalpy_over_the_free_reactants_at_298_K_kJ_mol": {"ωB97M-V": -63.2, "PW6B95-D3(BJ)": -63.1, "PBE0-D3(BJ)": -66.4, "r²SCAN-D4": -63.0, "range": "3.4 kJ/mol, 5% of their mean size", "signs": "agree"}, "entropy_at_298_K_J_mol_K": -170.9, "parting": ["Si–Cl 2.18 Å, order 0.79"], "forming": ["Si–O 3.18 Å, order 0.03", "Si–Cl 2.38 Å, order 0.47"], "charge_on_the_first_reactants_atoms_e": 0.29}]}], "rates": {"no_saddle": "The methods enter only by the reaction's free energy, so their agreement says nothing of the rate's error.", "°C": [100, 200, 300, 400], "log10_rate_constant_cm3_per_molecule_and_s": {"hard spheres": [-9.5, -9.5, -9.5, -9.4]}, "ωB97M-V_log10_chance_per_collision": [0.0, 0.0, 0.0, 0.0], "ωB97M-V_limited_at_300_°C_by": "the reactants' meeting, so this is only a ceiling, and the need to line up can make the real rate far lower"}, "run_times": ["search over shapes, conformers and spins, with the learned potential OrbMol-v2, 2 runs (12 to 14 atoms): 29 to 47 s each on 4 vCPUs (AMD EPYC).", "ωB97X-D3(BJ) relaxations and vibrations, and single points in four functionals, in PySCF, 2 runs (12 to 14 atoms): 279 to 532 s each on 8 vCPUs (AMD EPYC, Intel Xeon).", "search over shapes, conformers and spins, with the learned potential OrbMol-v2 (26 atoms): 103 s on 16 vCPUs (AMD EPYC).", "ωB97X-D3(BJ) relaxations and vibrations, and single points in four functionals, in PySCF (26 atoms): 5,653 s on 16 vCPUs (AMD EPYC).", "search for a reaction's path, with the learned potential OrbMol-v2 (26 atoms): 599 s on 16 vCPUs (Intel Xeon).", "ωB97X-D3(BJ) single points along a path, in PySCF (26 atoms): 748 s on 16 vCPUs (Intel Xeon).", "ωB97X-D3(BJ) relaxation of a complex, its vibrations, and single points in four functionals, in PySCF (26 atoms): 2,327 s on 16 vCPUs (AMD EPYC)."]}